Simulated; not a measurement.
{"formula": "Ce6Pa4O19", "space_group": "Cm", "property": "orbital make-up of the electronic states", "method": {"name": "r²SCAN, with Löwdin's projections of the states", "program": "our DFT code", "known_error": "In our tests on 61 crystals, our DFT code and VASP agreed within 0.05 eV on a centre and 1 point on a share nine times in ten, but another choice of orbitals often changes a share by 10 to 60% of itself, and typically moves a centre by 0.1 eV, or by 0.3 for an early metal's d and 0.7 for a metal's p."}, "notes": ["Our DFT code projects the states on free atoms' orbitals, made orthogonal by Löwdin's method, and our own script averages over energy, so counts and shares are approximate.", "A shell's centre is the mean energy of the middle 80% of its filled states, over all its element's atoms, and its marks are the means around their 10% and 90% points. Its count includes its share of the bonds, so a formally empty shell has one too.", "What a shell has below the lowest energy that is counted, as in the 2s bands of N, O and F, is left out, so its count can be short.", "Energies are from the Fermi level, and states are counted down to −12 eV. A shell may have gaps between its marks, so its centre is a mean and needn't be a level. Weight in a distant band can pull a mark far out, and the centre too.", "In reality the 5f states of Pa are much changed by spin–orbit coupling and by correlation, which are left out, so their figures are only a rough guide.", "Densities of states are of both spins, and are converged to about 5%, except beside narrow peaks and in dips. Those at the Fermi level are averaged over about 0.1 eV, so beside a steep edge they take in its tail.", "The rest of the states lies in shells that aren't named, such as most elements' outer s, or in no orbital, as between the atoms. Most metals' empty p shells aren't projected on, so their neighbours' counts and shares take in part of that weight.", "The d shells of Ce and Pa are wide enough to take in part of the neighbours' states, so their weight in the filled states and at the Fermi level can be too high.", "These states are calculated without spin–orbit coupling, which would split Ce 4f.", "The remaining notes are on the crystal's structure and ground state.", "Few compounds of Pa have been made, so a missing competing phase is likelier than usual.", "r²SCAN leaves the 4f electron of trivalent Ce at the Fermi level, which can make an insulator a metal. A partly filled 4f shell has several states in r²SCAN, and a calculation can end in one that is up to 0.1 eV per atom above the lowest.", "Without a U, r²SCAN can turn an insulating oxide or halide with moments into a metal.", "r²SCAN can give a metal moments that are too large, or that the real one lacks, and can choose the wrong order."], "caution": "The crystal's structure or ground state is in some doubt; see the notes after the results.", "structure": {"cell": {"a": 6.768, "b": 19.317, "c": 6.756, "beta": 108.64}, "sites": [["Ce", "2a", 0, 0, 0], ["Ce", "2a", 0.4711, 0, 0.4718], ["Ce", "4b", 0.4711, 0.1079, 0.0002], ["Ce", "4b", 0.4736, 0.4015, 0.4965], ["Pa", "4b", 0.471, 0.3021, 0.9968], ["Pa", "4b", 0.4743, 0.1995, 0.4991], ["O", "2a", 0.102, 0, 0.3702], ["O", "2a", 0.3717, 0, 0.0985], ["O", "2a", 0.8347, 0, 0.6359], ["O", "4b", 0.0936, 0.3893, 0.3721], ["O", "4b", 0.0992, 0.1107, 0.8769], ["O", "4b", 0.1018, 0.2915, 0.8677], ["O", "4b", 0.104, 0.2021, 0.3678], ["O", "4b", 0.3387, 0.2943, 0.6268], ["O", "4b", 0.3437, 0.3959, 0.1003], ["O", "4b", 0.3459, 0.2073, 0.1302], ["O", "4b", 0.3704, 0.105, 0.6269]], "relaxed_in": "r²SCAN", "starting_structure": "a guess, made by putting other elements into another crystal's structure, and relaxing or resizing it with learned potentials"}, "values": {"filled_shells": {"Ce 5d": {"electrons_per_atom": 1.2, "centre_eV": -5.49, "lower_mark_eV": -6.7, "upper_mark_eV": -4.1}, "Ce 4f": {"electrons_per_atom": 1.2, "centre_eV": -0.95, "lower_mark_eV": -4.6, "upper_mark_eV": 0.0}, "Pa 6d": {"electrons_per_atom": 1.5, "centre_eV": -6.45, "lower_mark_eV": -7.3, "upper_mark_eV": -4.8}, "Pa 5f": {"electrons_per_atom": 1.5, "centre_eV": -4.8, "lower_mark_eV": -6.3, "upper_mark_eV": -2.1}, "O 2p": {"electrons_per_atom": 4.7, "centre_eV": -5.08, "lower_mark_eV": -6.8, "upper_mark_eV": -3.8}}, "states_at_the_fermi_level_per_eV_per_atom": 0.55, "mean_states_per_eV_per_atom_in_ranges_from_the_fermi_level": {"−1.5 to 0 eV": 0.14, "−0.3 to 0 eV": 0.61, "0 to 0.3 eV": 0.71, "0 to 1.5 eV": 1.71}, "shares_at_the_fermi_level_percent": {"Ce 4f": 66, "Pa 5f": 29, "Ce 5d": 2, "O 2p": 1, "Pa 6d": 1, "the rest": 1}, "states_at_the_fermi_level_per_eV_per_atom_of_its_element": {"Ce 5d": 0.053, "Ce 4f": 1.76, "Pa 6d": 0.025, "Pa 5f": 1.16, "O 2p": 0.012}}, "ground_state": {"method": "r²SCAN", "program": "our DFT code", "energy_above_hull_meV_per_atom": 32, "magnetic_order": "ferromagnetic", "kind_of_order_is_decided_in_this_method": false}, "notes_on_the_results": {"notes": ["Within 1.5 eV of the Fermi level the density of states, per eV and atom and averaged over about 0.1 eV, is highest (2.66) at the upper end of that range. Unaveraged, it is under 0.002, as in a gap or a very light band, from about −3.42 to −0.37 eV.", "The remaining notes are on the crystal's structure and ground state.", "The magnetic order is undecided, since the lowest states are too close to rank with confidence.", "Spin–orbit coupling takes the ground state's density of states at the Fermi level from 0.55 to 0.70 per eV per atom. So large a change may come from a sharp peak, and is then unreliable."]}, "run_times": {"this_property": ["Our DFT code, r²SCAN single point with density of states, with its SCF unconverged (29 atoms, 6×6×6 k-mesh, 1,210-point k-mesh for the density of states, spin-polarised): 8.4 min on 16 vCPUs (AMD EPYC).", "Our DFT code, r²SCAN single point with density of states (29 atoms, 6×6×6 k-mesh, 1,210-point k-mesh for the density of states, spin-polarised): 32 min on 32 vCPUs (Intel Xeon).", "Together these used 19 vCPU-hours."]}}